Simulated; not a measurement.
{"reaction": "Mo(N(CH3)2)4 + (CH3)2NNH2 → Mo(CH3N(CH3)NH)(N(CH3)2)3 + HN(CH3)2", "what": "Protolysis in the gas: the CH3N(CH3)NH of (CH3)2NNH2 takes the place of N(CH3)2 on Mo, and that leaves with its H.", "about": "One reaction of two uncharged molecules in the gas. The first is a precursor for atomic layer or chemical vapour deposition, a fragment of one or the product of its earlier exchanges, and the other a co-reactant, etchant, by-product or radical that it may meet. Such reactions run where doses overlap, and are only analogues of those on a surface. The reaction was listed by rule, so the same pair may react faster in another way, and its molecules may never have been made. Each is taken as a monomer, though some, such as BH3 and many of Al's, dimerise. Formulas show which atoms are joined, and no multiple bonds.", "method": {"program": "PySCF 2.15.1, in Gaussian basis sets with density fitting. Elements beyond Kr have scalar-relativistic core potentials, and lighter ones no relativity.", "search": "The learned potential OrbMol-v2 searched each molecule's shapes, conformers and spins. It sought the path from random guesses with the bonds half made, and by drawing the free molecules together, and followed each saddle down on both sides. Isomers of one complex are taken to interconvert freely.", "structures": "The lowest few forms of each molecule and the lowest path's saddles were relaxed in ωB97X-D3(BJ), in def2-TZVP with def2-SVP on C and H. So were that path's intermediates, and the reactants' complex and the deepest one where the potential binds them by over 34 kJ/mol, in one whole spin. That functional also gave the harmonic vibrations (by finite differences), the dipoles, the Mayer bond orders and the Hirshfeld charges, whose free atoms are spherical, spin-restricted Hartree–Fock ones.", "energies": "Single points on those structures in def2-TZVPD, with no counterpoise correction. ωB97M-V is the main method, and each molecule has the spin that is lowest in it. Open shells are unrestricted, and so is a singlet saddle, pair's complex or molecule with a partly filled d shell, where ωB97X-D3(BJ) finds that lower. Those states were tested for stability only in that functional, from which the others start. The d⁰ molecules of Cr, Ru and Os were tested too, unless a doubt says otherwise, but are taken as open shells only where all four functionals prefer that by 8 kJ/mol or more, since exact exchange favours it. Other singlet molecules are restricted and untested. r²SCAN has no exact exchange, and usually puts barriers too low. Spin–orbit coupling is left out, but for the levels of free O, OH and halogen atoms, which are from separate first-order PBE0 runs in our DFT code.", "thermal_terms": "Ideal gases at 1 bar, of rigid rotors with unscaled harmonic vibrations, each in one conformer. The entropy of modes under about 100 cm⁻¹ is damped by Grimme's formula. All the methods share these terms.", "rates": "Transition-state theory from the free reactants over each saddle, with Eckart's tunnelling. That is in series with their meeting, as hard spheres 5 Å across, and with the products' parting, by detailed balance with such a meeting (or for a single product, with its falling apart at kT/h). They're forward rates, in the limit of high pressure, with any complex in a steady state. An error of 10 kJ/mol changes one eightfold at 300 °C. The shared entropies' error can be tenfold too, and isn't in the spread."}, "known_errors": ["Against measurements on small molecules, ωB97M-V missed three of our five marks. Its reaction enthalpies are off by 7 kJ/mol on average (8%) in 27 cases with no transition metal, which passed, and by 20 (24%) in 14 with one, which missed. Its 16 rates of abstraction are off threefold on average, which passed. Its 12 other rates are off twentyfold, and their changes between like cases by 106%, which missed. The worst are its only two of transition metals: Ti(NMe2)4 with NH3 is ten million times too slow, for no known reason, and Fe(CO)4 with H2, which changes spin, 20,000 times too fast. Its 20 activation energies are off by 7 kJ/mol (42%), which missed. In that order CCSD(T), which lacks that Ti case, is off by 6%, 16%, elevenfold, eightfold and 21%. Four more cases have no calculated rate. Nearly all the rates are of silanes and germanes, and none is of Mo, W, Ru, Rh or Ir, nor of an exchange between centres, a silylation, an addition to an oxo or a transfer of O.", "In 47 random cases with a rate, most of them small, a separate search from other random starts gave one over ten times higher in 1 (2%), by 300,000 times, and over ten times lower in 2.", "DFT refines only the potential's lowest saddle for a stage, unless that fails. "], "molecules": {"Mo(N(CH3)2)4": {"spin": "singlet", "reacting_bonds": ["Mo–N 1.93 Å, order 0.96"], "charges_e": ["Mo +0.64"], "dipole_D": 0.0, "symmetry_number": 4}, "(CH3)2NNH2": {"spin": "singlet", "reacting_bonds": ["H–N 1.01 Å, order 0.99"], "dipole_D": 1.7, "symmetry_number": 1}, "Mo(CH3N(CH3)NH)(N(CH3)2)3": {"spin": "singlet", "other_spins_over_it_kJ_mol": {"triplet": {"ωB97M-V": 19.6, "PW6B95-D3(BJ)": 18.7, "PBE0-D3(BJ)": 11.2, "r²SCAN-D4": 7.5}}, "reacting_bonds": ["Mo–N 2.00 Å, order 0.87; summed over that group's 2 donor atoms, 1.16"], "charges_e": ["Mo +0.61"], "dipole_D": 2.26, "symmetry_number": 1}, "HN(CH3)2": {"spin": "singlet", "reacting_bonds": ["H–N 1.01 Å, order 0.98"], "dipole_D": 1.07, "symmetry_number": 1}}, "reaction_enthalpy_at_298_K_kJ_mol": {"ωB97M-V": -7.7, "PW6B95-D3(BJ)": -6.4, "PBE0-D3(BJ)": 1.6, "r²SCAN-D4": -0.6, "range": "9.3 kJ/mol, of values near zero", "signs": "too near zero to tell"}, "of_which_zero_point_kJ_mol": 4.1, "reaction_entropy_at_298_K_J_mol_K": -10.7, "ωB97M-V_reaction_free_energy_at_1_bar_kJ_mol": {"100 °C": -4.0, "200 °C": -3.5, "300 °C": -3.0, "400 °C": -2.6}, "paths": [{"whole_spin": "singlet", "tries": 224, "path": "The lowest found. A lower one may exist.", "stages": [{"saddle_between": "the reactants' complex and the products' complex, by descents on the potential, whose saddle is like this one", "imaginary_mode_cm-1": "1167i", "enthalpy_over_the_free_reactants_at_298_K_kJ_mol": {"ωB97M-V": 57.5, "PW6B95-D3(BJ)": 61.2, "PBE0-D3(BJ)": 59.0, "r²SCAN-D4": 55.0, "range": "6.2 kJ/mol, 11% of their mean size", "signs": "agree"}, "of_which_zero_point_kJ_mol": -2.3, "entropy_at_298_K_J_mol_K": -198.5, "parting": ["Mo–N 2.18 Å, order 0.56", "H–N 1.36 Å, order 0.41"], "forming": ["Mo–N 2.30 Å, order 0.43; summed over that group's 2 donor atoms, 0.48", "H–N 1.22 Å, order 0.53"], "charge_on_the_first_reactants_atoms_e": 0.13, "structure_Å": "Mo 0.00 0.00 0.00; C 0.20 -2.01 -2.34; H 0.72 -2.59 -1.56; H 0.96 -1.48 -2.92; H -0.31 -2.73 -3.01; N -0.75 -1.10 -1.72; C -1.57 -0.39 -2.69; H -0.97 0.28 -3.33; H -2.10 -1.09 -3.36; H -2.33 0.21 -2.15; C 1.84 1.11 -2.16; H 2.69 0.60 -2.66; H 2.03 2.20 -2.23; H 0.94 0.89 -2.74; N 1.68 0.67 -0.79; C 2.85 1.03 0.00; H 2.71 0.76 1.05; H 3.03 2.13 -0.04; H 3.77 0.54 -0.37; C 2.13 -1.87 0.97; H 2.00 -2.97 0.94; H 2.54 -1.55 0.01; H 2.86 -1.65 1.76; N 0.85 -1.22 1.22; C 0.26 -1.73 2.44; H 0.97 -1.62 3.28; H -0.65 -1.17 2.69; H 0.01 -2.81 2.37; C -0.94 2.59 -0.29; H -0.20 3.41 -0.33; H -1.95 3.02 -0.17; H -0.93 2.09 -1.27; N -0.64 1.63 0.75; C -0.47 2.18 2.08; H 0.35 2.92 2.11; H -0.24 1.37 2.78; H -1.39 2.68 2.43; C -4.16 -1.47 -0.23; H -3.83 -1.94 -1.17; H -5.10 -0.93 -0.41; H -4.35 -2.28 0.52; N -3.13 -0.55 0.23; C -3.55 0.14 1.44; H -3.72 -0.57 2.28; H -2.76 0.84 1.74; H -4.48 0.70 1.26; N -1.90 -1.23 0.44; H -1.45 -1.53 -0.81; H -2.01 -1.91 1.18"}], "lowest_complexes_found": [{"what": "the products' complex", "enthalpy_over_the_free_reactants_at_298_K_kJ_mol": {"ωB97M-V": -52.8, "PW6B95-D3(BJ)": -48.3, "PBE0-D3(BJ)": -45.6, "r²SCAN-D4": -48.7, "range": "7.2 kJ/mol, 15% of their mean size", "signs": "agree"}, "entropy_at_298_K_J_mol_K": -184.6, "parting": ["Mo–N 2.45 Å, order 0.25", "H–N 2.32 Å, order 0.00"], "forming": ["Mo–N 1.96 Å, order 0.99", "H–N 1.02 Å, order 0.91"], "charge_on_the_first_reactants_atoms_e": 0.08}]}], "rates": {"°C": [100, 200, 300, 400], "log10_rate_constant_cm3_per_molecule_and_s": {"ωB97M-V": [-24.4, -22.7, -21.5, -20.6], "PW6B95-D3(BJ)": [-24.9, -23.1, -21.8, -20.9], "PBE0-D3(BJ)": [-24.6, -22.8, -21.6, -20.7], "r²SCAN-D4": [-24.1, -22.4, -21.2, -20.4], "range": [0.8, 0.7, 0.6, 0.5]}, "ωB97M-V_log10_chance_per_collision": [-14.9, -13.2, -12.1, -11.2], "ωB97M-V_limited_at_300_°C_by": "a saddle", "ωB97M-V_tunnelling_factor_at_the_highest_saddle": [2.7, 1.8, 1.5, 1.3]}, "doubts": ["Some of these results are doubtful; see the notes after them."], "notes_on_the_results": {"doubts": ["On the potential the singlet saddle's descent towards the products stops in a strained form, about 26 kJ/mol over them. The way between the two wasn't sought, so the barrier may be higher."]}, "run_times": ["search over shapes, conformers and spins, with the learned potential OrbMol-v2, 2 runs (37 to 39 atoms): 236 to 372 s each on 16 vCPUs (AMD EPYC).", "ωB97X-D3(BJ) relaxations and vibrations, and single points in four functionals, in PySCF (37 atoms): 9,004 s on 16 vCPUs (AMD EPYC).", "search over shapes, conformers and spins, with the learned potential OrbMol-v2, 2 runs (10 to 12 atoms): 20 to 25 s each on 4 vCPUs (AMD EPYC, Intel Xeon).", "ωB97X-D3(BJ) relaxations and vibrations, and single points in four functionals, in PySCF, 2 runs (10 to 12 atoms): 95 to 291 s each on 4 vCPUs (AMD EPYC).", "ωB97X-D3(BJ) relaxations and vibrations, and single points in four functionals, in PySCF (39 atoms): 11,859 s on 32 vCPUs (Intel Xeon).", "search for a reaction's path, with the learned potential OrbMol-v2 (49 atoms): 2,492 s on 16 vCPUs (Intel Xeon).", "ωB97X-D3(BJ) saddle search and vibrations, and single points in four functionals, in PySCF (49 atoms): 27,248 s on 32 vCPUs (Intel Xeon).", "ωB97X-D3(BJ) relaxation of a complex, its vibrations, and single points in four functionals, in PySCF (49 atoms): 23,106 s on 32 vCPUs (AMD EPYC).", "search for a reaction's path, with the learned potential OrbMol-v2 (49 atoms): 2,109 s on 32 vCPUs (Intel Xeon)."]}